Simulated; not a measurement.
{"property": "energy of slip along a plane", "host": "Nb", "host_structure": "bcc", "slip": "slip by 1/2[1 -1 1] on (1 1 0)", "condition": "−2% of biaxial strain", "series": ["The slip by 1/2[1 -1 1] on (1 1 0) in bcc Nb, by biaxial strain"], "definition": "It's the generalised stacking-fault energy: the excess over the perfect crystal, for each unit of area, as the crystal above a plane slips on that below. Its highest value is the unstable fault energy, and isn't a dislocation's Peierls barrier. On the straight path the atoms and the cell relax only along the normal. Its second half mirrors its first. No atom relaxes along the vector, and the plane keeps its smallest cell, so a lower route may exist. The strain lies in the fault's plane, and the crystal is free along the normal.", "method": "r²SCAN, with plane waves and PAW, in a leaning periodic cell of 9 atoms with no vacuum, and one slip plane in its 22 Å. The learned potential PET-MAD mapped 121 shifts, up to 1.0 Å to either side of the straight path, in the unstrained neutral crystal. It found no route over 4% lower, and r²SCAN's top fell by under 2% when it was shaken and freed sideways. The plane waves faded out smoothly about a cutoff of 330 eV, with Gaussian smearing of 0.2 eV, and energies are taken to zero width. It was relaxed on 16×16×2 (generalised) k-points, and its energy is on 31×31×4 (generalised). The DFT code's search for lower electronic states ran on each final structure, and included magnetic ones. PBEsol, RPBE and LDA repeated the highest points as single points on r²SCAN's structures, at 300, 300 and 300 eV. The structures were scaled by 0.991 for PBEsol, 1.008 for RPBE and 0.983 for LDA, which brings the pure host to that functional's own volume. There is no spin–orbit coupling, and no vibration or temperature. Neighbours are listed out to 3.49 Å, or to 1.22 times the nearest one's distance if that is more.", "known_errors": "The energy of slip hasn't been checked against measurements. Cells half as long again moved six curves' tops by 0.3% on average. A search on a wider grid, with about four times the points, found no lower unbroken path for any of 20 curves drawn at random. The effect of strain or of carriers hasn't been checked against measurements.", "geometry_r2SCAN": {"vector_in_the_printed_cells_ang": [0.935, -2.644, 0.0], "its_length_ang": 2.804, "gap_between_the_atomic_planes_ang": 2.409}, "straight_path": {"highest_energy_mJ_per_m2": {"r2SCAN": 641, "PBEsol": 680, "RPBE": 611, "LDA": 692}, "agreement": "The methods agree on the sign. They span 81, or 12% of their mean size.", "its_share_of_the_vector": 0.5, "steepest_slope_r2SCAN_GPa": 7.76, "curve_r2SCAN": {"share_of_the_vector": [0.1, 0.2, 0.3, 0.4, 0.5], "energy_mJ_per_m2": [99.7, 301, 492, 608, 641], "restoring_stress_GPa": [6.42, 7.76, 5.75, 2.63, 0.0], "expansion_along_the_normal_ang": [0.02, 0.05, 0.09, 0.12, 0.12], "shortest_distance_across_the_plane_ang": ["Nb–Nb 2.85", "Nb–Nb 2.84", "Nb–Nb 2.85", "Nb–Nb 2.88", "Nb–Nb 2.91"]}, "at_the_highest_point_r2SCAN": {"on_the_coarser_mesh_mJ_per_m2": 628, "nearest_inequivalent_atoms": [{"element": "Nb", "height_ang": -3.69, "neighbours_ang": "4 Nb at 2.804, 2 Nb at 2.884, 2 Nb at 2.906, 2 Nb at 3.238, 2 Nb at 3.307, 2 Nb at 3.327", "bader_charge_e": 0.03}, {"element": "Nb", "height_ang": -1.28, "neighbours_ang": "4 Nb at 2.804, 2 Nb at 2.906, 2 Nb at 2.913, 2 Nb at 3.238, 2 Nb at 3.327", "bader_charge_e": -0.03}], "cell_ang": [[2.804, 0.0, 0.0], [-0.935, 2.643, 0.0], [-1.402, 0.0, 21.804]], "atoms_ang": ["Nb 0.935 1.322 1.140", "Nb 0.000 0.000 3.553", "Nb 0.935 1.322 5.939", "Nb 0.000 0.000 8.353", "Nb 1.402 0.000 10.906", "Nb -0.467 1.322 13.320", "Nb 1.402 0.000 15.707", "Nb -0.467 1.322 18.119", "Nb 1.402 0.000 20.532"]}}, "perfect_crystal_r2SCAN": {"space_group": "Im-3m (229)", "unstrained_cell_to_which_the_indices_refer": {"a_ang": 3.304, "b_ang": 3.304, "c_ang": 3.304, "alpha": 90.0, "beta": 90.0, "gamma": 90.0}, "bulk_modulus_at_fixed_shape_and_sites_GPa": 174, "stress_xx_yy_zz_GPa_tension_positive": [-2.3, -3.1, 0.0], "atoms": [{"element": "Nb", "neighbours_ang": "4 Nb at 2.804, 4 Nb at 2.902, 2 Nb at 3.238, 4 Nb at 3.323", "bader_charge_e": 0.0}]}, "run_times": ["r²SCAN relaxation of the perfect crystal, in the DFT code (1 atoms): 10 s on 8 vCPUs (AMD EPYC).", "a search of paths of slip on the learned potential PET-MAD (6 atoms): 18 s on 16 vCPUs (Intel Xeon).", "r²SCAN single points of the perfect crystal, in the DFT code (9 atoms): 350 s on 8 vCPUs (Intel Xeon).", "r²SCAN relaxations and single points along a slip, in the DFT code, 2 runs (9 atoms): 379 to 1,255 s each on 16 vCPUs (Intel Xeon 6975P-C).", "PBEsol search for the perfect crystal's volume, in the DFT code (1 atoms): 4 s on 8 vCPUs (AMD EPYC).", "PBEsol single points on r²SCAN's structures, in the DFT code (9 atoms): 63 s on 16 vCPUs (AMD EPYC).", "RPBE search for the perfect crystal's volume, in the DFT code (1 atoms): 4 s on 8 vCPUs (AMD EPYC).", "RPBE single points on r²SCAN's structures, in the DFT code (9 atoms): 132 s on 16 vCPUs (AMD EPYC 9755).", "LDA search for the perfect crystal's volume, in the DFT code (1 atoms): 4 s on 8 vCPUs (AMD EPYC).", "LDA single points on r²SCAN's structures, in the DFT code (9 atoms): 131 s on 16 vCPUs (Intel Xeon)."]}